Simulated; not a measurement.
{"formula": "Ca6RuN5", "space_group": "Cmcm", "property": "orbital make-up of the electronic states", "method": {"name": "r²SCAN, with Löwdin's projections of the states", "program": "our DFT code", "known_error": "In our tests on 61 crystals, our DFT code and VASP agreed within 0.05 eV on a centre and 1 point on a share nine times in ten, but another choice of orbitals often changes a share by 10 to 60% of itself, and typically moves a centre by 0.1 eV, or by 0.3 for an early metal's d and 0.7 for a metal's p."}, "notes": ["Our DFT code projects the states on free atoms' orbitals, made orthogonal by Löwdin's method, and our own script averages over energy, so counts and shares are approximate.", "A shell's centre is the mean energy of the middle 80% of its filled states, over all its element's atoms, and its marks are the means around their 10% and 90% points. Its count includes its share of the bonds, so a formally empty shell has one too.", "What a shell has below the lowest energy that is counted, as in the 2s bands of N, O and F, is left out, so its count can be short.", "Energies are from the valence-band top, and states are counted down to −12 eV. A shell may have gaps between its marks, so its centre is a mean and needn't be a level. Weight in a distant band can pull a mark far out, and the centre too.", "The shares of the highest filled and the lowest empty state are means over any states that are degenerate with them. Those within 0.3 eV can differ, since a flatter band nearby can outweigh that state.", "The rest of the states lies in shells that aren't named, such as most elements' outer s, or in no orbital, as between the atoms. Most metals' empty p shells aren't projected on, so their neighbours' counts and shares take in part of that weight.", "The empty d shell of Ca is projected on for the shares, and not for the counts.", "The d shell of Ca is wide enough to take in part of the neighbours' states, so its weight in the filled states can be too high.", "The remaining notes are on the crystal's structure and ground state.", "r²SCAN can choose the wrong magnetic order, or give one to a crystal that really has none."], "caution": "The crystal's structure or ground state is in some doubt; see the notes after the results.", "values": {"filled_shells": {"Ru 4d": {"electrons_per_atom": 6.6, "centre_eV": -3.54, "lower_mark_eV": -5.6, "upper_mark_eV": -0.3}, "N 2p": {"electrons_per_atom": 4.6, "centre_eV": -2.77, "lower_mark_eV": -5.0, "upper_mark_eV": -1.5}}, "shares_within_0.3_eV_of_the_valence_band_top_percent": {"Ru 4d": 48, "N 2p": 35, "Ca 3d": 13, "the rest": 4}, "shares_within_0.3_eV_of_the_conduction_band_bottom_percent": {"Ru 4d": 33, "Ca 3d": 31, "N 2p": 24, "the rest": 11}, "shares_of_the_highest_filled_state_percent": {"Ru 4d": 50, "N 2p": 35, "Ca 3d": 11, "the rest": 4}, "shares_of_the_lowest_empty_state_percent": {"Ca 3d": 36, "Ru 4d": 27, "N 2p": 22, "the rest": 15}}, "structure": {"cell": {"a": 10.769, "b": 6.297, "c": 12.378}, "sites": [["Ca", "8f", 0, 0.0954, 0.118], ["Ca", "16h", 0.196, 0.3004, 0.6174], ["Ru", "4c", 0, 0.4815, 0.25], ["N", "4c", 0, 0.792, 0.25], ["N", "8e", 0.1674, 0, 0], ["N", "8g", 0.1533, 0.3484, 0.25]], "relaxed_in": "r²SCAN", "starting_structure": "a guess, made by putting other elements into another crystal's structure, and relaxing or resizing it with learned potentials"}, "ground_state": {"method": "r²SCAN", "program": "our DFT code", "energy_above_hull_meV_per_atom": 43, "magnetic_order": "antiferromagnetic", "kind_of_order_is_decided_in_this_method": false}, "notes_on_the_results": {"notes": ["The remaining notes are on the crystal's structure and ground state.", "The crystal's relaxation began in space group P6_3/mcm with 24 atoms in the primitive cell, and didn't keep that symmetry.", "The magnetic order is undecided, since the lowest states are too close to rank with confidence.", "The gap depends on the order: in r²SCAN and on the same k-points, another state, with a net moment of 1.0 μB per formula unit, has a gap that is 0.10 eV narrower.", "Without a U, the gap in r²SCAN of a compound with moments on an open d shell can be several times too narrow.", "The ground state leaves out spin–orbit coupling, which is strong on Ru, and can change or remove the moments, and with them the order and any gap."]}, "run_times": {"this_property": ["Our DFT code, r²SCAN single point with density of states, 2 runs (24 atoms, 108 k-points, 500-point k-mesh for the density of states, spin-polarised): 3.2 to 3.7 min each on 16 vCPUs (AMD EPYC).", "Of these, the runs added for the analysis of the shells (methods run: r²SCAN) used 52 vCPU-minutes.", "Of these, the runs added for the analysis of the band edges (methods run: r²SCAN) used 59 vCPU-minutes.", "A calculation may also rest on runs that weren't added for it."]}}